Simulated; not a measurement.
{"property": "how strain changes a point defect's energies", "host": "monoclinic HfO2", "formula": "HfO2", "defect": "an interstitial Cu", "symbol": "Cu_i", "method": "Plane-wave PAW DFT, in a supercell of 144 sites with one k-point away from Γ, Gaussian smearing of 0.01 eV and no symmetry, at 0 K and without vibrations, dispersion or spin–orbit coupling. Each charge starts from its own lowest site, structure and spin, which a search of many sites, rebonded shapes and random moves had found in r²SCAN and HSE06, without strain and with an older build. HSE06 relaxed the atoms to 0.005 eV/Å without strain, and to 0.01 at each strain of the series. DD-r²SCAN and r²SCAN each moved the atoms again, without strain. Each method has its own lattice and elastic constants, and its cutoff's middle is 510 eV in HSE06, 570 eV in DD-r²SCAN and 570 eV in r²SCAN. DD-r²SCAN is a dielectric-dependent global hybrid on r²SCAN, whose 22.0% of exact exchange is the inverse of r²SCAN's optical permittivity. Each relaxed cell was searched for lower electronic states, with an open shell's net spin held. A strained one starts from the unstrained structure and magnetic order, so another form may come lower under strain. Dipoles come from the stress less the perfect supercell's, averaged over the defect's own symmetry. Charged formation energies have Kumagai and Oba's correction, with r²SCAN's static permittivity and its slope in the strain. Their dipoles take the band edge's own slope, in place of the program's estimated offset.", "known_error": "Against measurements, and as a share of their mean size, HSE06 missed the volumes of 12 dopants in Si, Ge, GaAs and diamond by 20% on average, the pressure shifts of 16 levels in Si, Ge, GaAs and InP by 19%, and the traceless dipoles of 6 defects in Si and diamond by 26%, with every clear sign right. Most of those levels' shifts are largely the band's own. No other host was checked, and so no oxide or nitride.", "definitions": "Strain and stress are positive in tension. The conventional cell's a lies along x and its b in the plane of x and y, and tensors are listed as xx, yy, zz, yz, xz and xy. The elastic dipole is minus the formation energy's slope in the strain, with the atoms' chemical potentials fixed. The relaxation volume is that energy's slope in the pressure, where 1 Å³ is 6.24 meV/GPa. It's the crystal's change of volume at a fixed number of sites. An atom's listed neighbours are only its nearest, and may leave out bonds that are over about a tenth longer. A charged defect's values depend on where its electrons go, and have the Fermi level tied to the valence band's top unless they name the conduction band. Where a strain splits either edge, dipoles and slopes take its mean, while the series takes the highest valence state and the lowest conduction one. Under biaxial strain the crystal is a film on the named plane with a free face, and under uniaxial stress a bar along the named direction with free sides, both by linear elasticity. The values hold only for the printed form and its copies under the host's symmetry. Any form on an unlike site or along an unlike bond wasn't strained, though it can lie close in energy and have slopes of the other sign.", "notes": ["By the search it can also take the charge +3, at which it wasn't strained.", "All the methods share a supercell and k-point that needn't have the host's symmetry. Where an unpaired electron has nearly equal orbitals to choose from, that can pick one or turn the dipole."], "host_crystal": {"space_group": "P2_1/c", "a_b_c_Å": {"HSE06": [5.127, 5.174, 5.302], "DD-r²SCAN": [5.102, 5.164, 5.274], "r²SCAN": [5.113, 5.182, 5.295]}, "β_in_HSE06_degrees": 99.6, "volume_per_atom_Å3": {"HSE06": 11.56, "DD-r²SCAN": 11.42, "r²SCAN": 11.53}, "bulk_modulus_GPa": {"HSE06": 209, "DD-r²SCAN": 202, "r²SCAN": 195}, "elastic_constants_in_HSE06_GPa": {"C11": 358, "C12": 180, "C13": 107, "C15": 45, "C22": 421, "C23": 174, "C25": -9, "C33": 305, "C35": 2, "C44": 97, "C46": -11, "C55": 101, "C66": 141}, "band_gap_eV": {"HSE06": 5.72, "DD-r²SCAN": 6.59, "r²SCAN": 4.59}, "gap_under_pressure_meV_per_GPa": {"HSE06": 0.4, "DD-r²SCAN": 7.8, "r²SCAN": 5.4}, "dipole_to_add_per_unit_charge_for_the_conduction_band_in_HSE06_eV": [0.9, 1.7, -2.1, 0.0, -2.7, 0.0]}, "states": [{"charge": 2, "net_spin_μB": 1, "structure_in_HSE06": {"point_group_within_0.04_Å": "-1", "in_words": "One Cu lies between the sites, with 4 O at 1.90 to 1.91 Å and 2 Hf at 2.55 Å. The largest moments, in μB, are 0.64 on Cu.", "nearest_atoms_Å": ["Cu 0.00 0.00 0.00", "O 0.00 0.83 -1.73", "O 0.00 -0.83 1.73", "O 0.50 -1.65 -0.81", "O -0.50 1.65 0.81", "Hf 1.91 -0.23 -1.68", "Hf -1.91 0.23 1.68"]}, "Bader_charges_and_volumes_in_HSE06": "Cu +1.09 e and 8.7 Å³; the perfect host's Hf +2.77 e and 9.8 Å³; the perfect host's O -1.39 e and 12.5 Å³", "elastic_dipole_eV": {"HSE06": [6.3, 11.4, 8.9, 0.2, -4.8, -3.3], "DD-r²SCAN": [5.3, 11.6, 7.3, 0.1, -4.8, -3.5], "r²SCAN": [6.1, 11.3, 7.5, 0.1, -4.3, -2.9]}, "relaxation_volume_Å3": {"HSE06": 7.0, "DD-r²SCAN": 6.3, "r²SCAN": 6.7}, "relaxation_volume_with_the_Fermi_level_at_the_conduction_band_Å3": {"HSE06": 7.1, "DD-r²SCAN": 8.8, "r²SCAN": 8.4}, "slopes_of_the_formation_energy": {"meV_per_%_of_biaxial_strain": {"(0 0 1)": {"HSE06": -112, "DD-r²SCAN": -114, "r²SCAN": -115}}, "meV_per_%_of_strain_under_uniaxial_stress": {"[1 0 0]": {"HSE06": -31, "DD-r²SCAN": -25, "r²SCAN": -32}}}}, {"charge": 1, "net_spin_μB": 0, "structure_in_HSE06": {"point_group_within_0.1_Å": "1", "in_words": "One Cu lies between the sites, with 3 O at 1.92 to 1.99 Å and 3 Hf at 2.57 to 2.71 Å.", "nearest_atoms_Å": ["Cu 0.00 0.00 0.00", "O -0.72 1.27 1.25", "O 1.62 -0.91 -0.72", "O -1.25 -1.50 0.28", "Hf 1.07 0.57 -2.26", "Hf -2.48 0.10 0.98", "Hf 0.56 -2.60 0.52"]}, "Bader_charges_and_volumes_in_HSE06": "Cu +0.63 e and 9.8 Å³", "elastic_dipole_eV": {"HSE06": [5.3, 11.1, 8.5, -1.5, -2.3, 2.1], "DD-r²SCAN": [4.6, 11.4, 7.1, -1.7, -2.6, 2.1], "r²SCAN": [4.9, 12.0, 7.4, -1.8, -1.9, 2.0]}, "relaxation_volume_Å3": {"HSE06": 6.1, "DD-r²SCAN": 5.5, "r²SCAN": 5.8}, "relaxation_volume_with_the_Fermi_level_at_the_conduction_band_Å3": {"HSE06": 6.2, "DD-r²SCAN": 6.8, "r²SCAN": 6.7}, "slopes_of_the_formation_energy": {"meV_per_%_of_biaxial_strain": {"(0 0 1)": {"HSE06": -93, "DD-r²SCAN": -100, "r²SCAN": -105}}, "meV_per_%_of_strain_under_uniaxial_stress": {"[1 0 0]": {"HSE06": -10, "DD-r²SCAN": -8, "r²SCAN": -5}}}}, {"charge": -1, "net_spin_μB": 0, "structure_in_HSE06": {"point_group_within_0.1_Å": "1", "in_words": "One Cu lies between the sites, with 2 O at 1.95 to 2.02 Å, 3 Hf at 2.55 to 2.58 Å and 2 Hf at 2.75 to 2.81 Å. The host's other largest moves are O by 0.43 Å.", "nearest_atoms_Å": ["Cu 0.00 0.00 0.00", "O -1.19 1.54 0.06", "O -0.87 -1.33 1.24", "Hf 1.06 -0.42 -2.28", "Hf 0.60 -2.50 0.19", "Hf -2.45 -0.04 0.81", "Hf 0.63 2.66 0.27", "Hf 2.73 -0.02 0.66"]}, "Bader_charges_and_volumes_in_HSE06": "Cu -0.07 e and 12.0 Å³", "elastic_dipole_eV": {"HSE06": [16.8, 12.0, 9.8, 2.0, -5.3, 0.3], "DD-r²SCAN": [17.7, 11.9, 11.9, 2.2, -5.6, 0.3], "r²SCAN": [17.4, 11.3, 11.6, 1.8, -5.0, 0.6]}, "relaxation_volume_Å3": {"HSE06": 10.6, "DD-r²SCAN": 12.5, "r²SCAN": 12.5}, "relaxation_volume_with_the_Fermi_level_at_the_conduction_band_Å3": {"HSE06": 10.6, "DD-r²SCAN": 11.3, "r²SCAN": 11.6}, "slopes_of_the_formation_energy": {"meV_per_%_of_biaxial_strain": {"(0 0 1)": {"HSE06": -215, "DD-r²SCAN": -199, "r²SCAN": -193}}, "meV_per_%_of_strain_under_uniaxial_stress": {"[1 0 0]": {"HSE06": -135, "DD-r²SCAN": -150, "r²SCAN": -145}}}}], "levels": [{"transition": "(+2/+1)", "above_the_valence_band_eV": {"HSE06": 2.45, "DD-r²SCAN": 3.05, "r²SCAN": 1.69}, "growth_of_its_distance_from_the_valence_band_meV_per_GPa": {"HSE06": -5, "DD-r²SCAN": -5, "r²SCAN": -5}, "growth_of_its_distance_from_the_conduction_band_meV_per_GPa": {"HSE06": 6, "DD-r²SCAN": 12, "r²SCAN": 11}}, {"transition": "(+1/-1)", "above_the_valence_band_eV": {"HSE06": 4.85, "DD-r²SCAN": 5.41, "r²SCAN": 4.02}, "growth_of_its_distance_from_the_valence_band_meV_per_GPa": {"HSE06": 14, "DD-r²SCAN": 22, "r²SCAN": 21}, "growth_of_its_distance_from_the_conduction_band_meV_per_GPa": {"HSE06": -14, "DD-r²SCAN": -14, "r²SCAN": -15}}], "agreement_of_the_methods": "Each of the defect's volumes and slopes has 3 methods. Of the 16 that aren't close to zero, they agree on every sign, and their range is a median 11% of the largest size. They agree on the order of the charges' volumes.", "series_in_HSE06": {"hydrostatic_pressure": {"volume_change_%": [-1.5, 0.0, 1.5], "pressure_GPa": [3.05, 0.0, -3.16], "band_gap_eV": [5.732, 5.718, 5.723], "charge_+2": {"change_in_formation_energy_meV": [123, 0, -149], "the_same_at_the_conduction_band_meV": [150, 0, -139], "mean_distance_from_Cu_to_its_4_nearest_O_Å": [1.902, 1.906, 1.91]}, "charge_+1": {"change_in_formation_energy_meV": [110, 0, -126], "the_same_at_the_conduction_band_meV": [123, 0, -122], "mean_distance_from_Cu_to_its_3_nearest_O_Å": [1.958, 1.96, 1.967]}, "charge_-1": {"change_in_formation_energy_meV": [223, 0, -196], "mean_distance_from_Cu_to_its_2_nearest_O_Å": [1.98, 1.982, 1.983]}, "(+2/+1)_above_the_valence_band_eV": [2.433, 2.447, 2.469], "(+1/-1)_above_the_valence_band_eV": [4.906, 4.849, 4.815]}, "biaxial_strain_on_(0 0 1)": {"strain_%": [-2.0, -1.0, 0.0, 1.0, 2.0], "stress_GPa": [-8.91, -4.41, 0.0, 4.24, 8.28], "volume_change_per_unit_strain": 1.08, "band_gap_eV": [5.882, 5.782, 5.718, 5.67, 5.63], "rise_of_the_valence_top_beyond_its_mean_slope_meV": [-37, -8, 0, -7, -28], "charge_+2": {"change_in_formation_energy_meV": [190, 104, 0, -118, -248], "the_same_at_the_conduction_band_meV": [517, 231, 0, -214, -425], "mean_distance_from_Cu_to_its_4_nearest_O_Å": [1.907, 1.906, 1.906, 1.906, 1.906]}, "charge_+1": {"change_in_formation_energy_meV": [145, 83, 0, -101, -216], "the_same_at_the_conduction_band_meV": [308, 147, 0, -150, -305], "mean_distance_from_Cu_to_its_3_nearest_O_Å": [1.98, 1.97, 1.96, 1.959, 1.964]}, "charge_-1": {"change_in_formation_energy_meV": [493, 228, 0, -204, -389], "mean_distance_from_Cu_to_its_2_nearest_O_Å": [2.002, 1.987, 1.982, 1.979, 1.979]}, "(+2/+1)_above_the_valence_band_eV": [2.402, 2.426, 2.447, 2.463, 2.479], "(+1/-1)_above_the_valence_band_eV": [5.024, 4.922, 4.849, 4.798, 4.763]}, "uniaxial_stress_along_[1 0 0]": {"strain_%": [-1.0, 0.0, 1.0], "stress_GPa": [-2.48, 0.0, 2.59], "volume_change_per_unit_strain": 0.49, "band_gap_eV": [5.737, 5.718, 5.7], "charge_+2": {"change_in_formation_energy_meV": [28, 0, -34], "the_same_at_the_conduction_band_meV": [66, 0, -71], "mean_distance_from_Cu_to_its_4_nearest_O_Å": [1.908, 1.906, 1.904]}, "charge_+1": {"change_in_formation_energy_meV": [10, 0, -12], "the_same_at_the_conduction_band_meV": [29, 0, -30], "mean_distance_from_Cu_to_its_3_nearest_O_Å": [1.95, 1.96, 1.97]}, "charge_-1": {"change_in_formation_energy_meV": [137, 0, -133], "mean_distance_from_Cu_to_its_2_nearest_O_Å": [1.989, 1.982, 1.975]}, "(+2/+1)_above_the_valence_band_eV": [2.429, 2.447, 2.47], "(+1/-1)_above_the_valence_band_eV": [4.913, 4.849, 4.789]}}, "run_times": ["HSE06 relaxation and search for lower states of the perfect supercell, in the DFT code (144 atoms): 42 s on one H200.", "HSE06 relaxation and search for lower states, in the DFT code, 3 runs (145 atoms): 43 to 52 s each on one H200.", "HSE06 relaxations and searches for lower states under strain of the perfect supercell, in the DFT code, 2 runs (144 atoms): 76 to 92 s each on one H200.", "HSE06 relaxations and searches for lower states under strain of the perfect supercell, in the DFT code (144 atoms): 138 s on one H100.", "HSE06 relaxations and searches for lower states under strain, in the DFT code, 2 runs (145 atoms): 249 to 303 s each on one H200.", "HSE06 relaxations and searches for lower states under strain, in the DFT code (145 atoms): 336 s on one H100.", "DD-r²SCAN relaxation and search for lower states of the perfect supercell, in the DFT code (144 atoms): 56 s on one H200.", "DD-r²SCAN relaxation and search for lower states, in the DFT code, 3 runs (145 atoms): 50 to 68 s each on one H200.", "r²SCAN relaxation and search for lower states of the perfect supercell, in the DFT code (144 atoms): 178 s on 16 vCPUs (AMD EPYC).", "r²SCAN relaxation and search for lower states, in the DFT code, 3 runs (145 atoms): 156 to 324 s each on 16 vCPUs (AMD EPYC)."]}